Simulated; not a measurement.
{"formula": "Ba7In(BO3)6", "space_group": "R-3", "property": "plasma frequency and Fermi velocity", "method": {"name": "r²SCAN", "program": "The DFT code and BoltzTraP2 26.3.1", "known_error": "In our tests on 28 metals, its plasma frequencies missed the measured ones by 13% in the median and were mostly too high, most of all in the magnets Fe and FeSn, at 1.7 and 2.6 times the measured."}, "notes": ["BoltzTraP2 interpolated the bands from 226 irreducible k-points. The sums over the Fermi surface are at 300 K, without spin–orbit coupling. The plasma frequency is Drude's, unscreened. All electrons are taken to have one mean free path λ, which isn't calculated. Correlations that make electrons heavier are left out.", "These are the figures of the magnetic order that is given, and can change much with that order.", "The remaining notes are on the crystal's structure and ground state.", "Without a U, r²SCAN can turn an insulating oxide or halide with moments into a metal.", "r²SCAN can give a metal moments that are too large, or that the real one lacks, and can choose the wrong order."], "caution": "Some of these results are doubtful; see the notes after them.", "values": {"plasma_frequency_eV": 0.37, "rms_fermi_velocity_1e5_m_per_s": 0.43, "resistivity_times_mean_free_path_1e-16_ohm_m2": 178, "lowest_plasma_frequency_eV": 0.19, "highest_plasma_frequency_eV": 0.43, "resistivity_times_mean_free_path_along_best_axis_1e-16_ohm_m2": 135, "resistivity_times_mean_free_path_along_worst_axis_1e-16_ohm_m2": 494, "spin_polarisation_of_current_percent": -100}, "structure": {"cell": {"a": 13.118, "c": 9.694}, "sites": [["Ba", "3a", 0, 0, 0], ["Ba", "18f", 0.0413, 0.4678, 0.3038], ["In", "3b", 0, 0, 0.5], ["B", "18f", 0.0576, 0.1954, 0.2505], ["O", "18f", 0.0034, 0.2531, 0.1973], ["O", "18f", 0.0387, 0.1593, 0.3881], ["O", "18f", 0.043, 0.867, 0.1714]], "relaxed_in": "r²SCAN", "starting_structure": "a guess, made by putting other elements into another crystal's structure, and relaxing or resizing it with learned potentials"}, "ground_state": {"method": "r²SCAN", "program": "dft", "energy_above_hull_meV_per_atom": 8, "magnetic_order": "ferromagnetic", "kind_of_order_is_decided_in_this_method": false}, "notes_on_the_results": {"notes": ["The plasma frequency is 0.43 eV in the ab plane and 0.19 along c, with a root mean square of 0.37.", "The resistivity times λ is 135 × 10⁻¹⁶ Ω m² in the ab plane and 494 along c, with a harmonic mean of 178.", "The mean plasma frequency is 0.01 eV for the majority spin and 0.37 eV for the minority spin, which add in squares. In these sums the two spins have 0.00 and 0.42 states per eV and atom. With one relaxation time, the current's spin polarisation is 100%, in favour of the minority spin.", "A plasma frequency under 0.2 eV may be mostly the k-mesh's noise.", "The remaining notes are on the crystal's structure and ground state.", "The magnetic order is undecided, since no order with opposed spins was tried.", "The ground state's Fermi level lies less than 0.1 eV below a gap of about 4.5 eV, with 1 hole between them for every 32 atoms. A functional without exact exchange, or a high symmetry, can spread out a carrier that the real crystal traps."]}, "run_times": {"this_property": ["r²SCAN single point with band energies, 5 runs (32 atoms, 6×6×6 k-mesh, spin-polarised): from 46 s (bands at 34 k-points) to 2.1 min (bands at 320 k-points) on 16 vCPUs (AMD EPYC), summing to 7.3 min.", "BoltzTraP2, band interpolation and Boltzmann transport, 3 runs (32 atoms, 12 bands): from 3 s (34 irreducible k-points) to 4 s (226 irreducible k-points) on 4 vCPUs (AMD EPYC), summing to 10 s.", "Together these used 2.0 vCPU-hours."]}}